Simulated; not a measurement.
{"material": "F-43m AlAs(110) on P4mm BaTiO₃(110)", "family": "junctions of semiconductors and insulators", "design": {"substrate": "BaTiO3", "film": "AlAs", "fit": 1}, "method": "One abrupt interface between two stoichiometric slabs in vacuum, at 0 K, with the film strained to the substrate. Indices are on the axes of each space group's standard setting. Each crystal was relaxed beforehand in r²SCAN+rVV10 in VASP. The learned potential PET-MAD ranked its faces and endings, and with D3 chose the arrangement, and but for magnetic metals and some other magnets set the film's thinning and inner displacements and each slab's far face, which DFT holds as they are. r²SCAN+rVV10 in our DFT code (PAW, 480 eV, dipole correction) relaxed up to 6 Å on each side of the interface, and the same atoms of each slab alone, for up to three pairs of endings. The values are those of the pair with the highest work of separation less the cost of its two cuts, which is the potential's less what the bare slabs gain in DFT. Band edges are those of the unstrained bulk crystals in HSE06, plus any spin–orbit shift from r²SCAN in VASP, lined up by the atoms' potentials in each slab's middle, and followed to the interface along any field there.", "check_against_measurements": {"summary": "The valence offsets were compared with published measurements on 103 pairs, whatever face was measured, and the conduction offsets on 40, many of them derived from measured gaps. They were 0.91 and 0.93 eV off (root mean square). Half of the valence offsets were within 0.38 eV, but 19 missed by over 1 eV, and the worst by 3.9 eV. Sorted afterwards, those with a face that is said to be made neutral by a partly filled plane, or with a warning of a field, did no better than predicting no change, and those with a gap of over 6 eV were about 1.2 eV off. The work and the dipole are unchecked. About a fifth of the library was added after this comparison: most of its magnets, ordered alloys and semimetals, every crystal of over 24 atoms, and those with Pr, Nd or a noble gas.", "properties": {"valence offset": {"bar": "missed, with a mean error in a change of 0.92 eV, against a bar of 0.35 and 1.76 for predicting no change", "least_change_taken_as_resolved": "0.95 eV"}, "conduction offset": {"bar": "missed, with a mean error in a change of 0.70 eV, against a bar of 0.35 and 1.42 for predicting no change", "least_change_taken_as_resolved": "0.95 eV"}}}, "known_limit": "Our DFT code often warns that a k-mesh, which is shifted off Γ, lacks the crystal's symmetry. For 107 bulk crystals with that warning, the HSE06 gaps were within 0.1 eV of VASP's. Its effect on the slabs is untested.", "warnings": ["Nothing tests how far the two crystals would react in time, or whether this interface could be grown. Other faces, endings or oxygen contents can give very different values."], "caution": "Some of these results are doubtful; see the notes after them.", "substrate": {"formula": "BaTiO3", "space_group": "P4mm", "lattice_lengths_A": [3.976, 3.976, 4.038], "face": "(110)", "cells_in_the_ending": 1, "outer_planes_before_relaxing": "O, BaTiO at 1.4 Å, O₂ at 2.8 Å (the cut goes through a plane of O₂, and leaves it partly filled, with O)", "on_the_relaxed_bare_face": "each element's outermost atom lies at a depth of 0.0 Å for O, 1.0 Å for Ba and 1.2 Å for Ti", "hse06_gap_eV": 3.28, "r2scan_rvv10_gap_without_spin_orbit_coupling_eV": 2.21, "spin_orbit_coupling_included": true, "bare_ionisation_energy_eV": 6.91, "bare_electron_affinity_eV": 3.62}, "film": {"formula": "AlAs", "space_group": "F-43m", "lattice_lengths_A": [5.667, 5.667, 5.667], "face": "(110)", "cells_in_the_ending": 1, "outer_planes_before_relaxing": "AlAs, AlAs at 2.0 Å", "on_the_relaxed_bare_face": "each element's outermost atom lies at a depth of 0.0 Å for As and 0.7 Å for Al", "note": "The lattice lengths are the unstrained crystal's, and the bare levels the strained film's.", "hse06_gap_eV": 1.98, "r2scan_rvv10_gap_without_spin_orbit_coupling_eV": 1.76, "spin_orbit_coupling_included": true, "bare_ionisation_energy_eV": 5.74, "bare_electron_affinity_eV": 3.76}, "fit": "1 cell of AlAs(110) on 1 of BaTiO₃(110), with [1-10] along [001], in 22.7 Å² and 53 atoms; the film is strained by +0.8% and −0.8% in the plane and +0.2% along its normal", "values": {"valence_offset_eV": 3.26, "conduction_offset_eV": 1.95, "work_of_separation_J_per_m2": 1.66, "shortest_distance_across_A": 1.81, "interface_dipole_eV": 2.09, "alignment": "staggered (type II), with the lower conduction edge in BaTiO₃ and the higher valence edge in AlAs"}, "standard_errors": {"valence_offset_eV": 0.2, "conduction_offset_eV": 0.2, "interface_dipole_eV": 0.2}, "definitions": {"valence_offset_eV": "The film's valence edge less the substrate's.", "conduction_offset_eV": "The film's conduction edge less the substrate's.", "work_of_separation_J_per_m2": "The energy to part the interface into two relaxed slabs, with the film still strained.", "shortest_distance_across_A": "The shortest distance between an atom of the substrate and one of the film.", "interface_dipole_eV": "How far joining raises the film's levels against the substrate's, from where a common vacuum level puts them.", "standard_errors": "Rough allowances for tied endings, a field in a slab, charge in r²SCAN's bands or a semimetal's gap on the k-mesh. They aren't statistical, and leave out the method's own error."}, "search": ["the learned potential PET-MAD, with D3's dispersion, relaxed 32 placings, and has a work of separation of 1.76 J/m² for this one", "BaTiO₃ ends, before relaxing and in one cell of its face, in O, BaTiO at 1.4 Å, O₂ at 2.8 Å (the cut goes through a plane of O₂, and leaves it partly filled, with O)", "AlAs ends, before relaxing and in one cell of its face, in AlAs, AlAs at 2.0 Å"], "other_endings": [], "bonding": "shortest distance across 1.81 Å (Al–O, the film's atom first); contacts within 1.17 times their covalent radii and 0.7 Å of both atoms' shortest: Al–O 4.4 per nm² at 1.81 Å, As–Ba 4.4 per nm² at 3.23 Å", "structure": {"cell_A": [[4.038, 0.0, 0.0], [0.0, 5.623, 0.0], [0.0, 0.0, 50.4]], "symbols": "O Ba Ti O O O Ba Ti O O O Ba Ti O O O Ba Ti O O O Ba Ti O O O Ba Ti O O O Ba Ti O O Al As Al As Al As Al As Al As Al As Al As Al As Al As", "substrate_atoms": 35, "positions_from_the_learned_potential_A": [[1.97, 1.4, 6.58], [4.04, 5.62, 7.6], [2.06, 2.59, 7.84], [3.96, 2.93, 7.76], [1.96, 4.35, 9.08], [1.98, 1.46, 9.25], [0.02, 2.79, 10.6], [2.1, 5.54, 10.55], [3.95, 5.61, 10.55], [1.97, 1.41, 11.98], [1.97, 4.22, 11.98], [0.01, 0.0, 13.38], [2.09, 2.81, 13.38], [3.95, 2.81, 13.38], [1.97, 4.22, 14.79], [1.97, 1.41, 14.79], [0.01, 2.81, 16.2], [2.09, 0.0, 16.2], [3.95, 0.0, 16.2], [1.97, 1.41, 17.6], [1.97, 4.22, 17.6], [0.01, 0.0, 19.01], [2.09, 2.81, 19.01], [3.95, 2.81, 19.01], [1.98, 4.23, 20.48], [1.97, 1.43, 20.44], [0.02, 2.83, 21.77], [2.1, 5.6, 21.83], [3.93, 0.03, 21.86], [1.96, 1.48, 23.22], [1.93, 4.4, 23.38], [0.0, 0.13, 24.88], [2.11, 2.78, 24.46], [3.93, 2.93, 24.48], [1.91, 1.72, 26.0], [1.86, 2.87, 43.14], [3.88, 4.01, 43.82], [3.88, 5.24, 41.7], [1.86, 1.02, 41.58], [1.86, 2.45, 39.57], [3.88, 3.87, 39.62], [3.88, 5.25, 37.59], [1.86, 1.03, 37.59], [1.86, 2.44, 35.58], [3.88, 3.84, 35.58], [3.88, 5.25, 33.57], [1.86, 1.03, 33.57], [1.86, 2.44, 31.54], [3.88, 3.84, 31.59], [3.88, 5.23, 29.56], [1.86, 1.01, 29.57], [1.87, 2.53, 27.62], [3.89, 3.92, 27.57]], "relaxed_positions_A": [[1.97, 1.4, 6.58], [4.04, 5.62, 7.6], [2.06, 2.59, 7.84], [3.96, 2.93, 7.76], [1.96, 4.35, 9.08], [1.98, 1.46, 9.25], [0.02, 2.79, 10.6], [2.1, 5.54, 10.55], [3.95, 5.61, 10.55], [1.97, 1.41, 11.98], [1.97, 4.22, 11.98], [0.01, 0.0, 13.38], [2.09, 2.81, 13.38], [3.95, 2.81, 13.38], [1.97, 4.22, 14.79], [1.97, 1.41, 14.79], [0.01, 2.81, 16.2], [2.09, 0.0, 16.2], [3.95, 0.0, 16.2], [1.97, 1.41, 17.6], [1.97, 4.22, 17.6], [0.01, 0.0, 19.01], [2.09, 2.81, 19.01], [3.95, 2.81, 19.01], [1.98, 4.23, 20.46], [1.97, 1.43, 20.42], [0.02, 2.83, 21.78], [2.11, 5.61, 21.83], [3.93, 0.03, 21.84], [1.97, 1.48, 23.19], [1.93, 4.4, 23.36], [0.0, 0.12, 24.88], [2.11, 2.77, 24.47], [3.93, 2.91, 24.45], [1.92, 1.7, 25.98], [1.85, 2.89, 43.14], [3.87, 4.03, 43.83], [3.87, 5.26, 41.7], [1.85, 1.04, 41.58], [1.85, 2.47, 39.58], [3.87, 3.89, 39.62], [3.87, 5.27, 37.59], [1.85, 1.05, 37.59], [1.85, 2.46, 35.59], [3.87, 3.86, 35.59], [3.87, 5.27, 33.58], [1.85, 1.05, 33.58], [1.85, 2.45, 31.55], [3.87, 3.85, 31.58], [3.86, 5.24, 29.55], [1.84, 1.03, 29.55], [1.85, 2.51, 27.6], [3.86, 3.91, 27.54]], "largest_force_eV_per_A": 0.023}, "notes_on_the_results": {"warnings": ["The slab of BaTiO₃ carries a field, by which its levels are put 0.18 eV lower at the interface than in its middle. The values are less sure for that.", "BaTiO₃'s bare levels, and so the dipole, are those of its partly filled plane, and may be far from a real surface's. So may the line-up, where the crystals hardly bond.", "In r²SCAN's narrower gaps the two crystals' bands overlap, so charge that passes between them may make the offsets too small."]}, "run_times": ["structure search with the learned potential PET-MAD and D3 (53 atoms): 115 s on 16 vCPUs (AMD EPYC).", "r²SCAN+rVV10 potentials and edges of a bulk crystal in our DFT code, 2 runs (2 to 5 atoms): 4 to 7 s each on 16 vCPUs (AMD EPYC, Intel Xeon).", "HSE06 band edges of a bulk crystal in our DFT code, 2 runs (2 to 5 atoms): 6 to 14 s each on 16 vCPUs (AMD EPYC, Intel Xeon).", "r²SCAN+rVV10 relaxation of a slab in our DFT code, 3 runs (18 to 53 atoms): 12 to 148 s each on 16 vCPUs (AMD EPYC, Intel Xeon).", "r²SCAN+rVV10 single point of a slab in our DFT code, 3 runs (18 to 53 atoms): 7 to 38 s each on 16 vCPUs (AMD EPYC)."]}